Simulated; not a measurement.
{"title": "Diffusion of I through Al, as an interstitial", "series": ["I in elemental metals, between the sites", "Light impurities in Al, between the sites"], "method": "Plane-wave PAW DFT in VASP 6.6.1, in a neutral periodic cell of the ideal crystal, of fixed size, with no spin–orbit coupling. The supercells have no spin, though PBEsol tested the guest's main structures for a moment. The learned potentials PET-MAD-S 1.6 and PET-OMat-S 1.0 proposed structures and shaped the optimiser's steps, and give none of the values. r²SCAN relaxed them with quicker settings: a coarse 2×2×2 k-mesh, a smearing of 0.2 eV, a cutoff of 400 eV, and softer PAW datasets, some with fewer semicore shells. Those also gave the guest's force constants, by central differences with the host held still. Its final energies are single points at 500 eV, with the recommended or harder datasets, on a 5×5×5 mesh in the coarse mesh's density (Harris's energy), extrapolated from a smearing of 0.1 eV to none. For those each structure was given any symmetry that it had within 0.1 Å, and stretched to those datasets' lattice, which was relaxed at 800 eV. r²SCAN+rVV10, PBEsol and RPBE gave single points at those structures on the coarse mesh, stretched to each one's own lattice (for r²SCAN+rVV10 only to first order, by the pressure), and take r²SCAN's correction for the mesh and its force constants. Each relaxed its own gases and elements.", "search": "Between them the potentials found 14 forms and tried 135 paths. r²SCAN's runs on those that could matter numbered 98 for single points, 4 for relaxations and 17 for searches for saddles. Each new saddle that converged was followed down to its ends. Twenty random cases were searched again, harder and from another seed but with the same potentials. They gave no path that was over 0.02 eV (1%) lower. The guest may push out a host atom that stays near, but the crystal has no other defect. In a real film, grain boundaries are often much faster than the lattice.", "definitions": "A migration barrier is the highest saddle of the lowest path found on which the guest can travel without end in those directions, over its lowest form. Directions are on the conventional cell's three axes. The diffusivity is a lone interstitial's, from harmonic transition-state theory for each hop found, summed over the crystal's network of them. It counts only the guest's own vibrations, and leaves out the host's, tunnelling, recrossing, expansion, melting and changes of phase. The theory fails where a barrier is under a few kT, and an error of 0.1 eV is 0.75 decades at 400 °C. The activation energy and D₀ are those of the tangent to ln D against 1/kT. The permeability is the interstitials' steady flux times a film's thickness, with 1 bar of each named gas on one side and no guest on the other. It assumes a dilute solution, surfaces in equilibrium with the gases, and that no compound of the guest forms, so under a reactive gas it's only a coefficient, to be scaled down to the guest's real activity. A relaxation volume is the defect's swelling of the crystal at a fixed shape: the rise in the cell's pressure times its volume, over the bulk modulus for an even scaling of the perfect crystal. A free crystal's can differ much where the crystal is anisotropic or its atoms shift under pressure, and a small one even in sign. The strain energy is roughly what the even swelling would release, and hasn't been taken off.", "known_errors": "We found no sound measurement for this sort of guest and host, so these values are unchecked. In tests, a still finer mesh moved barriers by up to 0.04 eV (3%) in eight cases, harder datasets at 600 eV by up to 0.01 eV (1%) in six, and a self-consistent density by as much in five. The fine mesh's own correction can be 0.2 eV (about 10%), so the path that the coarse one chose may not be quite the lowest. The cell's size wasn't tested. Relaxation volumes come from the coarse mesh, and were up to 12% off for five interstitials, and probably about 20% for copper's vacancy, though one doubtful test gave 50%. A hop that seemed to lie well under the highest had only one single point, which can miss its top.", "doubts": ["Some of these results are doubtful; see the notes after them."], "host": {"name": "Al", "structure": "face-centred cubic", "space_group": "Fm-3m (225)", "r²SCAN lattice constants, Å": [3.986, 3.986, 3.986], "r²SCAN bulk modulus, under a uniform stretch with no relaxation, GPa": 94, "supercell": "108 sites, about 12 Å or more from their images"}, "traps": "In r²SCAN, a vacancy binds this guest by 4.06 eV. With vacancies in equilibrium, r²SCAN has only about 10^-23 of the guests as interstitials at 400 °C. So a measured diffusivity would be that much lower, unless the guest moves faster with vacancies, which wasn't calculated. Such traps lower the effective diffusivity, but not the steady permeation by interstitials.", "values": {"migration barrier in all three dimensions, eV": {"static": {"r²SCAN": 0.96, "r²SCAN+rVV10": 0.97, "PBEsol": 0.89, "RPBE": 0.85}, "with zero-point energies": {"r²SCAN": 0.95, "r²SCAN+rVV10": 0.97, "PBEsol": 0.89, "RPBE": 0.85}}, "agreement": "r²SCAN, r²SCAN+rVV10, PBEsol and RPBE put the lowest static barrier from 0.85 to 0.97 eV, a spread of 12% of r²SCAN's value.", "diffusivity": {"log₁₀ D, with D in m²/s": {"100 °C": {"r²SCAN": -20.5, "r²SCAN+rVV10": -20.8, "PBEsol": -19.9, "RPBE": -19.4}, "400 °C": {"r²SCAN": -14.9, "r²SCAN+rVV10": -15.1, "PBEsol": -14.7, "RPBE": -14.4}, "800 °C": {"r²SCAN": -12.4, "r²SCAN+rVV10": -12.5, "PBEsol": -12.3, "RPBE": -12.1}}, "activation energy at 400 °C, eV": {"r²SCAN": 0.92, "r²SCAN+rVV10": 0.93, "PBEsol": 0.87, "RPBE": 0.83}, "log₁₀ D₀ at 400 °C, with D₀ in m²/s": {"r²SCAN": -8.1, "r²SCAN+rVV10": -8.1, "PBEsol": -8.2, "RPBE": -8.2}}, "log₁₀ of the permeability, in atoms m⁻¹ s⁻¹": {"under I₂": {"100 °C": {"r²SCAN": -84.0, "r²SCAN+rVV10": -81.1, "PBEsol": -65.3, "RPBE": -73.1}, "400 °C": {"r²SCAN": -38.8, "r²SCAN+rVV10": -37.2, "PBEsol": -28.5, "RPBE": -32.8}, "800 °C": {"r²SCAN": -17.8, "r²SCAN+rVV10": -16.8, "PBEsol": -11.4, "RPBE": -14.1}}, "under HI and H₂": {"100 °C": {"r²SCAN": -85.7, "r²SCAN+rVV10": -82.7, "PBEsol": -67.1, "RPBE": -74.3}, "400 °C": {"r²SCAN": -39.9, "r²SCAN+rVV10": -38.3, "PBEsol": -29.7, "RPBE": -33.7}, "800 °C": {"r²SCAN": -18.7, "r²SCAN+rVV10": -17.6, "PBEsol": -12.3, "RPBE": -14.8}}}}, "the lowest form, in r²SCAN": {"form": "The guest is on a site of Al, 0.01 Å from its centre. Site with no atom of its own within 0.7 Å: Al (2.8 Å from the guest). An atom of Al (3.1 Å from the guest) lies off the sites, or shares one. An atom of Al (3.1 Å from the guest) lies off the sites, or shares one.", "guest's nearest atoms' distances, Å": {"Al": [2.94, 2.97, 2.97, 2.97, 2.97, 2.98, 2.98, 3.06, 3.06, 3.06, 3.06, 3.09, 3.09]}, "guest's Bader charge, e": -1.06, "guest's Bader volume, Å³": 27.6, "quanta of the guest's vibrations, meV": [13, 13, 13], "relaxation volume, Å³": 45.6, "strain energy of the fixed cell, eV": 0.36, "atoms around the guest (x y z from it, Å)": "Al -2.08 0.00 -2.08; Al -0.01 2.10 -2.10; Al -2.10 2.10 -0.01; Al -0.01 -2.10 -2.10; Al -2.10 -2.10 -0.01; Al 2.10 0.00 -2.11; Al -2.11 0.00 2.10; Al -0.29 2.21 2.10; Al 2.10 2.21 -0.29; Al -0.29 -2.21 2.10; Al 2.10 -2.21 -0.29; Al 2.01 1.19 2.01; Al 2.01 -1.19 2.01"}, "the highest saddle for travel in all three dimensions, in r²SCAN": {"on a hop in which": "an atom of Al moves 1.15 Å and an atom of Al moves 1.15 Å", "form": "The guest lies 1.41 Å from the nearest site, which is one of Al. Sites with no atom of their own within 0.7 Å: Al (1.4 Å from the guest), Al (1.4 Å from the guest). An atom of Al (2.4 Å from the guest) lies off the sites, or shares one. An atom of Al (2.4 Å from the guest) lies off the sites, or shares one.", "guest's nearest atoms' distances, Å": {"Al": [2.45, 2.45, 2.76, 2.76, 2.76, 2.76]}, "guest's Bader charge, e": -1.59, "guest's Bader volume, Å³": 28.5, "quanta of the guest's vibrations, meV": [13, 14, 26], "relaxation volume, Å³": 52.0, "strain energy of the fixed cell, eV": 0.46, "atoms around the guest (x y z from it, Å)": "Al 0.00 -1.73 -1.73; Al 0.00 1.73 1.73; Al 2.24 -1.13 1.13; Al -2.24 -1.13 1.13; Al 2.24 1.13 -1.13; Al -2.24 1.13 -1.13; Al 0.00 -0.98 3.03; Al 0.00 0.98 -3.03; Al 0.00 3.03 -0.98; Al 0.00 -3.03 0.98"}, "path": {"about": "These hops can be repeated without end, with any steps between forms that differ by under 0.35 Å, which are taken to have no barrier and aren't listed. Energies here are r²SCAN's with the quicker settings, which can be 0.1 eV or more off, over form A, which is the lowest. A form with no energy wasn't fully relaxed in DFT, and its shape may be a learned potential's. A is in none of these hops, so the barrier includes their forms' height over it, and reaching them from A may cost more.", "forms": {"A": {"energy, eV": 0.0, "form": "The guest is on a site of Al, 0.01 Å from its centre. Site with no atom of its own within 0.7 Å: Al (2.8 Å from the guest). An atom of Al (3.1 Å from the guest) lies off the sites, or shares one. An atom of Al (3.1 Å from the guest) lies off the sites, or shares one.", "guest's nearest atoms' distances, Å": {"Al": [2.94, 2.97, 2.97, 2.97, 2.97, 2.98, 2.98, 3.06, 3.06, 3.06, 3.06, 3.09, 3.09]}}, "B": {"energy, eV": 0.8, "form": "The guest lies 1.46 Å from the nearest site, which is one of Al. Sites with no atom of their own within 0.7 Å: Al (1.5 Å from the guest), Al (1.5 Å from the guest). An atom of Al (2.5 Å from the guest) lies off the sites, or shares one. An atom of Al (2.5 Å from the guest) lies off the sites, or shares one.", "guest's nearest atoms' distances, Å": {"Al": [2.51, 2.51, 2.65, 2.65, 2.92, 2.92, 2.99, 2.99]}}}, "hops": [{"from": "B", "to": "B", "in which": "the guest moves 1.03 Å", "top, eV": 0.86}, {"from": "B", "to": "B", "in which": "an atom of Al moves 1.15 Å and an atom of Al moves 1.15 Å", "top, eV": 1.1}]}, "notes_on_the_results": {"doubts": ["The fixed cell holds 0.36 eV of strain with the lowest interstitial, and in a larger one its energy would probably be lower by half of that or more.", "The fixed cell holds 0.46 eV of strain with the highest saddle, and in a larger one its energy would probably be lower by half of that or more.", "At a limiting saddle it's mostly the host's atoms that move, so its prefactor assumes a quantum of 20 meV for them."]}, "run_times": ["a perfect crystal, relaxed in r²SCAN in VASP, 3 runs (1 atoms): 31 to 73 s each on 32 vCPUs (AMD EPYC, Intel Xeon).", "a perfect crystal, relaxed in PBEsol in VASP, 2 runs (1 atoms): 27 to 30 s each on 32 vCPUs (AMD EPYC).", "a perfect crystal, relaxed in RPBE in VASP, 2 runs (1 atoms): 27 s each on 32 vCPUs (AMD EPYC).", "a perfect crystal, relaxed in r²SCAN+rVV10 in VASP, 2 runs (1 atoms): 52 to 121 s each on 32 vCPUs (AMD EPYC, Intel Xeon).", "a reference gas, relaxed in r²SCAN in VASP, with its vibrations, 3 runs (2 atoms): 191 to 381 s each on 16 vCPUs (AMD EPYC, Intel Xeon).", "a reference gas, relaxed in PBEsol in VASP, with its vibrations, 3 runs (2 atoms): 65 to 195 s each on 16 vCPUs (AMD EPYC).", "a reference gas, relaxed in RPBE in VASP, with its vibrations, 3 runs (2 atoms): 65 to 102 s each on 16 vCPUs (AMD EPYC).", "a reference gas, relaxed in r²SCAN+rVV10 in VASP, with its vibrations, 3 runs (2 atoms): 435 to 550 s each on 16 vCPUs (AMD EPYC, Intel Xeon).", "single points in r²SCAN and r²SCAN+rVV10 in VASP, with Bader charges by critic2, and r²SCAN's levels on the fine mesh, 4 runs (108 to 109 atoms): 731 to 2,528 s each on 32 vCPUs (AMD EPYC, Intel Xeon).", "a PBEsol single point in VASP, on the coarse mesh, 4 runs (108 to 109 atoms): 194 to 619 s each on 16 vCPUs (AMD EPYC, Intel Xeon).", "a RPBE single point in VASP, on the coarse mesh, 4 runs (108 to 109 atoms): 182 to 637 s each on 16 vCPUs (AMD EPYC).", "a search for forms and paths with the learned potential PET-MAD-S 1.6, which only proposes structures (109 atoms): 1,279 s on 8 vCPUs (Intel Xeon).", "a search for forms and paths with the learned potential PET-OMat-S 1.0, which only proposes structures (109 atoms): 757 s on 8 vCPUs (AMD EPYC).", "the choice of the next runs, with any further paths from the learned potential PET-MAD-S 1.6, 20 runs: 2 to 90 s each on 4 vCPUs (AMD EPYC).", "a r²SCAN single point in VASP, to screen a proposed structure, 98 runs (109 atoms): 180 to 1,141 s each on 16 vCPUs (AMD EPYC, Intel Xeon).", "a r²SCAN relaxation in VASP, with the guest's force constants, 4 runs (109 atoms): 672 to 1,624 s each on 32 vCPUs (AMD EPYC, Intel Xeon).", "a r²SCAN search for a saddle in VASP, with the guest's force constants and a descent to its ends, 14 runs (109 atoms): 739 to 3,232 s each on 32 vCPUs (AMD EPYC, Intel Xeon).", "a r²SCAN search for a saddle in VASP, from an elastic band, with the guest's force constants and a descent to its ends, 3 runs (109 atoms): 2,359 to 4,572 s each on 32 vCPUs (AMD EPYC, Intel Xeon).", "PBEsol single points in VASP, with and without spin, 2 runs (109 atoms): 437 to 926 s each on 16 vCPUs (AMD EPYC, Intel Xeon)."]}